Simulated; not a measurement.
{"formula": "Rb3Fe2H9", "space_group": "P6_3/mmc", "property": "effective masses", "method": {"name": "r²SCAN without spin–orbit coupling or phonons, as the bare bands' conductivity masses, averaged over each edge's carriers at 300 K", "program": "The DFT code and BoltzTraP2 26.3.1"}, "notes": ["A carrier's mass is the harmonic mean over directions.", "The distance to the next band is the least at one k-point, among the states within 0.1 eV of the edge.", "The masses are averaged over magnetic domains.", "Spin–orbit coupling splits a degenerate valence top, and can make the holes' density-of-states mass lighter.", "The moments are held in their order, which a real crystal may have lost at 300 K. Another order, even of nearly the same energy, can halve or double a heavy mass.", "Values are capped at 50 mₑ. A heavier mass is only rough, and the interpolation's noise can make it far too light.", "The remaining notes are on the crystal's structure and ground state.", "r²SCAN can choose the wrong magnetic order, or give one to a crystal that really has none."], "caution": "Some of these results are doubtful; see the notes after them.", "values": {"electron_mass_mₑ": "over 50", "electron_masses_by_direction_mₑ": {"in the ab plane": "over 50", "along c": 39}, "electron_density_of_states_mass_mₑ": 17, "effective_density_of_conduction_states_at_300_K_per_cm3": 1.8e+21, "distance_to_the_next_conduction_band_of_its_spin_eV": 0.0, "hole_mass_mₑ": "over 50", "hole_masses_by_direction_mₑ": {"in the ab plane": "over 50", "along c": "over 50"}, "hole_density_of_states_mass_mₑ": 25, "effective_density_of_valence_states_at_300_K_per_cm3": 3.2e+21, "distance_to_the_next_valence_band_of_its_spin_eV": 0.0}, "structure": {"cell": {"a": 5.94, "c": 13.989}, "sites": [["Rb", "2b", 0, 0, 0.25], ["Rb", "4f", "1/3", "2/3", 0.0835], ["Fe", "4f", "1/3", "2/3", 0.6738], ["H", "6h", 0.5379, 0.0758, 0.25], ["H", "12k", 0.2123, 0.4246, 0.607]], "relaxed_in": "r²SCAN", "starting_structure": "a guess, made by putting other elements into another crystal's structure, and relaxing or resizing it with learned potentials"}, "ground_state": {"method": "r²SCAN", "program": "dft", "energy_above_hull_meV_per_atom": 0, "magnetic_order": "antiferromagnetic", "kind_of_order_is_decided_in_this_method": false}, "notes_on_the_results": {"notes": ["Electrons: 66 mₑ in the ab plane and 39.4 along c, with a harmonic mean of 54. Their density-of-states mass, with all bands and valleys, is 17.5 mₑ. At the edge's own wavevector, the next band of its spin lies 0.01 eV higher. Among the states within 0.1 eV of the edge, that vertical distance falls to zero.", "Holes: 210 mₑ in the ab plane and 1100 along c, with a harmonic mean of 290. Their density-of-states mass, with all bands and valleys, is 25.2 mₑ. Two bands of one spin meet at the edge, to within 5 meV.", "HSE06 puts a band edge in another valley, so the masses may differ from these.", "The gap of these bands, 0.88 eV, is well under HSE06's, 1.86, but HSE06 can overstate the gaps of such compounds, so either may be the nearer.", "The magnetic cell is twice as large as the crystal's primitive cell. That folds the bands, so the next band can be the same one, brought from another wavevector.", "The remaining notes are on the crystal's structure and ground state.", "The magnetic order is undecided, since the lowest states are too close to rank with confidence.", "In its magnetic order, a distortion shifts atoms by up to 0.06 Å, which is averaged out in the structure that is given.", "Without a U, the gap in r²SCAN of a compound with moments on an open d shell can be several times too narrow."], "on_the_method": {"known_error": "We have no test on magnets or on bands as narrow as its electrons' and holes', whose masses depend strongly on the functional, and whose real carriers often hop as small polarons."}}, "run_times": {"this_property": ["r²SCAN single point with band energies, 5 runs (56 atoms, 48 k-points, spin-polarised): from 29 s (bands at 18 k-points) to 2.6 min (bands at 320 k-points) on 16 vCPUs, summing to 8.4 min.", "BoltzTraP2, band interpolation and Boltzmann transport (56 atoms, 18 bands, 22 irreducible k-points): 2 s on 4 vCPUs (AMD EPYC).", "Together these used 2.2 vCPU-hours."]}}